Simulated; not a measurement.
{"material": "amorphous Y₄₂Al₃₂Si₂₆ oxide", "family": "silicate, aluminate and oxynitride glasses", "design": {"Al": 32, "Mg": 0, "Sr": 0, "La": 0, "Y": 42, "Sc": 0, "Ta": 0, "Ti": 0, "nitrogen": 0}, "nominal_atomic_percent": {"Y": 15.97, "Al": 12.17, "Si": 9.89, "O": 61.98}, "method": "One small cell of this glass, which a learned potential quenched from the melt. r²SCAN in the DFT code relaxed the atoms without spin, in a cell whose volume the potential had set, and HSE06 was run on the result. A gap lies between a cell's highest filled and lowest empty levels at Γ, so tail and defect states count. The formation energy is from the elements' crystals and O₂ and N₂ molecules, with no correction. The quench is many orders of magnitude faster than any real melt's, and the glass has no hydrogen or pores, so a deposited film may be denser or lighter. This composition may crystallise or unmix when it is really melted.", "check_against_measurements": "None of these values has been checked against measurements.", "atoms_in_the_cell": {"Al": 10, "O": 49, "Si": 8, "Y": 12}, "shows_crystalline_order": false, "formation_energy_ev_per_atom": -3.34, "r2scan_gap_ev": 4.035, "hse06_gap_ev": 5.068, "relaxation": {"converged": true, "steps": 6, "energy_change_ev": -0.112, "largest_force_left_ev_per_angstrom": 0.063}, "structure_from_the_learned_potential": {"cubic_cell_side_angstrom": 10.088, "positions_angstrom": {"Al": [[0.669, 9.874, 1.539], [4.823, 6.979, 8.527], [6.043, 6.127, 4.602], [7.344, 8.794, 9.412], [3.263, 7.549, 5.858], [2.663, 8.673, 9.427], [3.283, 1.088, 2.641], [9.828, 8.611, 8.122], [0.278, 6.903, 0.285], [2.858, 2.369, 5.509]], "O": [[8.767, 7.561, 9.319], [8.308, 3.674, 9.361], [6.79, 8.302, 1.115], [9.185, 0.584, 2.001], [5.71, 5.402, 8.456], [9.252, 3.166, 4.448], [1.453, 6.079, 1.399], [3.711, 1.565, 6.806], [6.966, 6.542, 6.02], [3.791, 9.752, 8.443], [9.529, 7.406, 6.781], [0.391, 3.499, 1.13], [7.006, 0.421, 9.955], [1.3, 1.585, 5.598], [0.208, 5.328, 9.217], [8.295, 9.597, 7.908], [6.861, 5.455, 3.024], [3.832, 1.942, 4.135], [3.452, 4.267, 9.264], [9.581, 6.448, 4.175], [9.287, 1.94, 6.838], [6.001, 0.574, 6.805], [10.068, 8.238, 1.498], [3.26, 2.262, 1.308], [6.344, 7.808, 3.832], [0.819, 10.008, 7.644], [3.424, 6.748, 7.426], [2.951, 4.13, 5.846], [7.368, 3.417, 6.428], [4.37, 4.957, 2.67], [6.202, 8.019, 8.256], [1.606, 7.6, 5.369], [4.209, 9.026, 5.908], [5.715, 4.508, 0.706], [5.377, 2.632, 8.891], [1.96, 10.007, 0.282], [5.242, 4.406, 4.834], [9.28, 8.897, 4.721], [8.94, 5.562, 1.247], [2.221, 4.461, 3.586], [4.609, 10.016, 2.282], [9.781, 4.612, 6.656], [1.196, 7.782, 9.008], [7.357, 0.688, 4.282], [3.956, 7.549, 10.032], [1.489, 2.554, 8.069], [4.025, 6.481, 4.641], [1.625, 0.435, 2.922], [6.281, 2.814, 2.677]], "Si": [[4.435, 0.117, 6.991], [0.747, 1.432, 7.149], [9.457, 4.354, 0.184], [3.653, 4.833, 4.386], [5.883, 4.344, 2.317], [0.011, 7.57, 5.245], [5.126, 4.154, 9.313], [8.947, 3.396, 6.036]], "Y": [[0.119, 4.713, 3.072], [4.887, 7.93, 2.057], [5.999, 2.281, 4.944], [9.7, 0.906, 4.079], [1.828, 4.983, 7.663], [3.16, 1.707, 9.312], [6.882, 0.67, 2.01], [7.399, 1.742, 8.339], [7.159, 8.832, 5.932], [8.013, 5.819, 7.779], [8.243, 7.391, 2.522], [2.672, 4.391, 1.314]]}}, "structure_relaxed_by_dft": {"cubic_cell_side_angstrom": 10.088, "positions_angstrom": {"Al": [[0.66, 9.88, 1.537], [4.814, 6.975, 8.517], [6.038, 6.131, 4.573], [7.326, 8.789, 9.382], [3.255, 7.539, 5.835], [2.66, 8.667, 9.415], [3.273, 1.102, 2.632], [9.828, 8.595, 8.13], [0.29, 6.898, 0.315], [2.862, 2.359, 5.51]], "O": [[8.748, 7.532, 9.305], [8.363, 3.622, 9.4], [6.752, 8.304, 1.079], [9.177, 0.607, 2.0], [5.712, 5.399, 8.453], [9.253, 3.167, 4.465], [1.449, 6.136, 1.494], [3.714, 1.546, 6.803], [6.96, 6.571, 5.985], [3.799, 9.734, 8.434], [9.542, 7.382, 6.793], [0.387, 3.508, 1.218], [7.007, 0.416, 9.943], [1.308, 1.578, 5.605], [0.32, 5.279, 9.294], [8.295, 9.583, 7.904], [6.839, 5.442, 3.0], [3.832, 1.95, 4.129], [3.457, 4.257, 9.258], [9.53, 6.517, 4.177], [9.297, 1.932, 6.854], [5.998, 0.562, 6.798], [10.011, 8.274, 1.458], [3.25, 2.271, 1.302], [6.326, 7.806, 3.789], [0.818, 10.018, 7.682], [3.419, 6.744, 7.404], [2.959, 4.115, 5.851], [7.383, 3.428, 6.435], [4.36, 4.881, 2.681], [6.2, 7.994, 8.231], [1.602, 7.615, 5.347], [4.21, 9.013, 5.899], [5.721, 4.461, 0.693], [5.402, 2.625, 8.878], [1.991, 9.993, 0.301], [5.254, 4.426, 4.865], [9.301, 8.962, 4.812], [8.963, 5.582, 1.232], [2.216, 4.442, 3.602], [4.621, 10.054, 2.27], [9.784, 4.606, 6.681], [1.184, 7.789, 9.029], [7.348, 0.683, 4.29], [3.947, 7.537, 10.02], [1.494, 2.543, 8.088], [4.007, 6.48, 4.603], [1.616, 0.446, 2.915], [6.291, 2.805, 2.7]], "Si": [[4.433, 0.101, 6.985], [0.761, 1.425, 7.151], [9.488, 4.336, 0.219], [3.665, 4.815, 4.372], [5.879, 4.317, 2.301], [0.001, 7.598, 5.258], [5.126, 4.146, 9.296], [8.957, 3.384, 6.048]], "Y": [[0.154, 4.78, 3.122], [4.848, 7.982, 2.045], [6.004, 2.293, 4.959], [9.696, 0.925, 4.069], [1.816, 4.937, 7.658], [3.181, 1.686, 9.331], [6.89, 0.71, 1.979], [7.434, 1.727, 8.34], [7.163, 8.88, 5.87], [7.981, 5.861, 7.743], [8.191, 7.355, 2.446], [2.64, 4.426, 1.296]]}}, "run_times": ["a learned potential's quench at 7 K/ps in LAMMPS, 4 melts to a run, 4 runs (397 to 400 atoms): 2,935 to 3,519 s each on 4 vCPUs (AMD EPYC, Intel Xeon).", "a learned potential's quench of 6 small cells in LAMMPS (79 atoms): 164 s on 4 vCPUs (Intel Xeon).", "r²SCAN relaxation, 6 runs (79 to 81 atoms): 19 to 61 s each on 16 vCPUs (AMD EPYC, Intel Xeon).", "r²SCAN single point, 6 runs (79 to 81 atoms): 6 to 23 s each on 16 vCPUs (AMD EPYC).", "HSE06 single point, 6 runs (79 to 81 atoms): 13 to 39 s each on 16 vCPUs (AMD EPYC, Intel Xeon)."]}